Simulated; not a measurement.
{"formula": "Ca3Y3Sn4", "space_group": "Amm2", "property": "Bader charges", "method": {"name": "r²SCAN, with Bader's analysis of the density", "program": "our DFT code", "known_error": "In our tests on over 100 crystals, our DFT code's and VASP's mean charges of an element differed by 0.01 e in the median, and by about 0.3 e at most, in perchlorates, where our DFT code's match a calculation with all the electrons."}, "notes": ["Sites are numbered by element in the order of the structure's list, and are given only where an element's atoms differ by 0.05 e or more.", "A Bader charge is not an oxidation state: in a salt it's usually smaller, and in an alloy it also counts how the atoms share the space.", "Our own script averages the atoms' charges, and gives any maximum of the density on a bond between two like atoms of a non-metal or metalloid to those atoms.", "Electrons between the atoms, as in an electride, count as an atom's unless the density has a maximum there.", "The values leave out spin–orbit coupling."], "structure": {"cell": {"a": 4.528, "b": 11.351, "c": 11.506}, "sites": [["Ca", "2a", 0, 0, 0], ["Ca", "4e", 0.5, 0.2483, 0.0754], ["Y", "2a", 0, 0, 0.6539], ["Y", "4d", 0, 0.1732, 0.3274], ["Sn", "2b", 0.5, 0, 0.2075], ["Sn", "2b", 0.5, 0, 0.456], ["Sn", "4e", 0.5, 0.1276, 0.8217]], "relaxed_in": "r²SCAN", "starting_structure": "a guess, made by putting other elements into a known structure and scaling its cell"}, "values": {"mean_charges_e": {"Ca": 1.29, "Y": 1.24, "Sn": -1.9}, "charges_of_unlike_sites_e": {"Ca1": 1.32, "Ca2": 1.27, "Y1": 1.12, "Y2": 1.31}, "mean_basin_volumes_Å3": {"Ca": 16.2, "Y": 24.2, "Sn": 43.6}}, "ground_state": {"method": "r²SCAN", "program": "our DFT code", "energy_above_hull_meV_per_atom": 92, "magnetic_order": "none"}, "run_times": {"this_property": ["Our DFT code, r²SCAN single point with Bader charges (10 atoms, 288 k-points): 45 s on 4 vCPUs (AMD EPYC)."]}}